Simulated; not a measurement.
{"property": "ideal shear strength", "host": "TaSi2", "host_structure": "C40", "load": "shear on (1 1 -2 0) along [0 0 0 1]", "series": ["Ideal strengths of C40 TaSi2", "The ideal strength of C40 crystals in shear on (1 1 -2 0) along [0 0 0 1]"], "definition": "The crystal's (1 1 -2 0) planes, whose normal is z, are sheared evenly towards [0 0 0 1], which is x, with its atoms and the other five stresses relaxed. The ideal strength is the first peak of the true stress against the engineering strain, along a path that keeps the cell's periodicity and the symmetry that the load leaves. It is an upper bound for a crystal with no defects, and real ones usually fail far below it.", "method": "r²SCAN, PBEsol and RPBE each relaxed the crystal and followed its own path, in VASP 6.6.1 (a patched build), in a cell of 9 atoms with 972 k-points and Methfessel–Paxton smearing of 0.2 eV. All values are from plane waves to 600 eV and the PAW datasets Ta_sv_GW and Si. Stresses were corrected for the basis's Pulay stress. An optimiser of ours relaxed whatever the load's symmetry leaves free, until what was left should change the stress by about 1% or 0.02 GPa, though a point, even the peak, can be some 6% high where the crystal is about to give way. The highest point was then nudged, within that symmetry, and relaxed again more tightly. A fall of under 2% or 0.12 GPa isn't counted as a peak. The peak is the highest calculated point, so its strain can be off by half a step, and its stress can be about 2% low. The runs had no spin, and at the highest stress a start from parallel moments found no lower state. r²SCAN's path was tested near its highest stress, and further back if it was unstable there. The test took the phonons by finite displacements (Phonopy), at Γ alone, and long waves in every direction from the elastic constants under that stress. It misses instabilities at other wavevectors, and any that has healed by that strain. Wavevectors are in the conventional cell's reciprocal vectors. There is no spin–orbit coupling, zero-point motion or temperature.", "known_errors": "On the cases calculated so far, the main method missed its check against published measurements, most of them taken from abstracts or at second hand: a crystal's lowest limit in shear differed from the stress at an indenter's first pop-in by 38% (1.9 GPa) at the median of 22 crystals, and was the higher in 12, and the order was right in 83% of the pairs whose measurements differ by over 30%. In a sample of cases, a finer k-mesh with less smearing moved most peaks by under 1%, but several metals' by up to 7%. Where a curve pauses, the mesh can also decide whether that pause counts as the first peak, and so change the value severalfold. Single points in a second code, our DFT code, on the same structures gave most peak stresses within 2%, and all over 1 GPa within 6%. A metal's first slope is less certain than its peak. ", "peak_stress_GPa": {"r2SCAN": 23.4, "PBEsol": 21.5, "RPBE": 20.0}, "agreement": "The methods span 3.4 GPa, or 16% of their mean size.", "strain_at_the_peak_percent": {"r2SCAN": 20.6, "PBEsol": 20.1, "RPBE": 19.2}, "how_the_path_ends": {"r2SCAN, PBEsol and RPBE": "The stress passes through a smooth peak."}, "earlier_instability": "In r²SCAN no tested phonon or long wave is clearly unstable at a strain of 19.2%, where the stress is 100% of its highest.", "peak_stress_over_modulus_under_this_load_r2SCAN": 0.155, "unstrained_crystal": {"space_group": "P6_222 (180)", "conventional_cell_to_which_the_indices_refer": {"r2SCAN": {"a_ang": 4.777, "c_ang": 6.555, "gamma": 120.0}, "PBEsol": {"a_ang": 4.762, "c_ang": 6.559, "gamma": 120.0}, "RPBE": {"a_ang": 4.826, "c_ang": 6.623, "gamma": 120.0}}, "modulus_under_this_load_from_the_elastic_constants_r2SCAN_GPa": 151, "the_same_from_a_parabola_through_the_path's_first_three_points_r2SCAN_GPa": 151, "structure_r2SCAN": {"cell_ang": [[0.0, 4.137, 2.389], [0.0, -4.137, 2.389], [6.555, 0.0, 0.0]], "atoms_ang": ["Ta 3.278 2.069 1.194", "Ta 1.093 -2.069 1.194", "Ta 5.463 0.000 2.389", "Si 3.278 -0.655 1.134", "Si 1.093 -0.655 3.643", "Si 5.463 -2.828 2.389", "Si 3.278 0.655 3.643", "Si 1.093 0.655 1.134", "Si 5.463 2.828 2.389"]}}, "path_r2SCAN": {"columns": ["strain_percent", "stress_GPa", "energy_meV_per_atom", "volume_change_percent", "strain_along_z_percent", "the_Si–Si_bond_that_stretches_most_ang"], "rows": ["0.0 | 0.0 | 0.0 | 0.0 | 0.0 | 2.547", "1.4 | 2.11 | 1.3 | 0.0 | 0.0 | 2.557", "3.5 | 5.24 | 8.3 | 0.0 | 0.1 | 2.572", "7.0 | 10.3 | 32.8 | 0.2 | 0.2 | 2.597", "10.5 | 15.1 | 72.7 | 0.4 | 0.4 | 2.625", "14.0 | 19.2 | 126.5 | 0.8 | 0.8 | 2.655", "17.5 | 22.3 | 191.1 | 1.3 | 1.2 | 2.691", "19.2 | 23.4 | 226.5 | 1.6 | 1.4 | 2.71", "20.2 | 23.3 | 244.8 | 1.7 | 1.4 | 2.719", "20.6 | 23.4 | 254.3 | 1.8 | 1.5 | 2.725", "21.0 | 23.1 | 262.1 | 1.8 | 1.5 | 2.729", "21.4 | 22.5 | 270.7 | 1.9 | 1.5 | 2.731", "21.9 | 20.5 | 278.1 | 1.9 | 1.4 | 2.733", "22.8 | 11.1 | 286.6 | 2.0 | 0.3 | 2.675", "24.5 | 8.59 | 299.6 | 2.4 | -0.4 | 2.642"]}, "tests_of_stability_r2SCAN": {"columns": ["strain_percent", "lowest_phonon", "stiffness_of_the_softest_long_wave_GPa"], "rows": ["19.2 | 2.01 THz at Γ | 32.6"]}, "path_PBEsol_strain_percent_and_stress_GPa": "0.0 0.0; 1.4 1.97; 3.5 4.9; 7.0 9.66; 10.5 14.1; 14.0 17.9; 17.5 20.7; 19.1 21.4; 20.1 21.5; 20.5 21.3; 21.0 20.6; 24.5 9.18", "path_RPBE_strain_percent_and_stress_GPa": "0.0 0.0; 1.4 1.86; 3.5 4.62; 7.0 9.09; 10.5 13.2; 14.0 16.7; 17.5 19.3; 19.2 20.0; 21.0 19.3", "at_the_highest_stress_r2SCAN": {"space_group": "C2 (5)", "stresses_xx_yy_zz_yz_xz_xy_GPa_tension_positive": [0.01, -0.01, 0.01, 0.0, 23.4, 0.0], "bonds_in_the_cell_with_their_lengths_unstrained_and_here_ang": ["2 Si–Si: 2.55 to 2.73", "2 Si–Si: 2.62 to 2.78", "2 Ta–Si: 2.60 to 2.75", "2 Ta–Si: 2.72 to 2.82", "2 Ta–Si: 2.60 to 2.69", "2 Si–Si: 2.83 to 2.92", "2 Ta–Si: 2.72 to 2.80", "12 more sets", "2 Si–Si: 2.83 to 2.74", "2 Si–Si: 2.55 to 2.46", "2 Ta–Si: 2.60 to 2.50"], "new_neighbours_ang": ["1 Si–Si: 2.73", "1 Si–Si: 2.86", "1 Ta–Ta: 2.89", "2 Ta–Ta: 2.98"], "structure": {"cell_ang": [[0.492, 4.11, 2.424], [0.492, -4.11, 2.424], [6.617, 0.0, 0.0]], "atoms_ang": ["Ta 3.627 2.120 1.319", "Ta 1.277 -1.990 1.105", "Ta 6.007 -0.104 2.424", "Si 3.562 -0.632 1.285", "Si 1.834 -0.632 3.563", "Si 6.007 -2.950 2.424", "Si 4.031 0.742 3.771", "Si 1.365 0.742 1.077", "Si 6.007 2.703 2.424"]}}, "run_times": ["r²SCAN relaxation of the crystal, in VASP (9 atoms): 604 s on 32 vCPUs (AMD EPYC).", "r²SCAN relaxations along the path, in VASP, 3 runs (9 atoms): 1,280 to 1,718 s each on 32 vCPUs (AMD EPYC).", "r²SCAN single point at the peak, and a trial of moments, in VASP (9 atoms): 463 s on 32 vCPUs (AMD EPYC).", "r²SCAN phonons and stiffness of the unstrained crystal, in VASP (36 atoms): 4,470 s on 32 vCPUs (AMD EPYC).", "r²SCAN phonons and stiffness of the strained crystal, in VASP (9 atoms): 2,897 s on 32 vCPUs (Intel Xeon).", "PBEsol relaxation of the crystal, in VASP (9 atoms): 117 s on 32 vCPUs (AMD EPYC).", "PBEsol relaxations along the path, in VASP, 2 runs (9 atoms): 1,141 to 1,661 s each on 32 vCPUs (AMD EPYC, Intel Xeon).", "RPBE relaxation of the crystal, in VASP (9 atoms): 113 s on 32 vCPUs (Intel Xeon).", "RPBE relaxations along the path, in VASP (9 atoms): 1,283 s on 32 vCPUs (AMD EPYC)."]}